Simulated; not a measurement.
{"series": "Reactions with SiH(CH3)3 in the gas: exchange of ligands, by its Si–H, at a precursor's CH3", "what_changes": "the precursor, which may be a fragment of one or the product of its earlier exchanges, and may never have been made", "about": "These values are gathered from the members' own records, and the series may have further members that aren't given here. A pair of members is compared in the methods that have both. The methods disagree on it if two put it in opposite orders, each by more than any stated margin, and it's otherwise too close to tell if one is within that margin. Signs are counted likewise. A percentage is null where the mean size is within the margin. Agreement between methods doesn't show that they're right.", "quantities": [{"quantity": "the reaction's enthalpy at 298 K, in kJ/mol", "methods_and_checks": ["Single points in def2-TZVPD in PySCF, on ωB97X-D3(BJ) structures (or in a few cases ωB97X-V's) that the learned potential OrbMol-v2 proposed, with harmonic thermal terms. Each is one reaction of free molecules in the gas, which was listed by rule, and the pair may react faster in another way. Against measurements on small molecules, ωB97M-V missed three of our five marks. Its reaction enthalpies are off by 7 kJ/mol on average (8%) in 27 cases with no transition metal, which passed, and by 20 (24%) in 14 with one, which missed. Its 16 rates of abstraction are off threefold on average, which passed. Its 12 other rates are off twentyfold, and their changes between like cases by 106%, which missed. The worst are its only two of transition metals: Ti(NMe2)4 with NH3 is ten million times too slow, for no known reason, and Fe(CO)4 with H2, which changes spin, 20,000 times too fast. Its 20 activation energies are off by 7 kJ/mol (42%), which missed. In that order CCSD(T), which lacks that Ti case, is off by 6%, 16%, elevenfold, eightfold and 21%. Four more cases have no calculated rate. Nearly all the rates are of silanes and germanes, and none is of Mo, W, Ru, Rh or Ir, nor of an exchange between centres, a silylation, an addition to an oxo or a transfer of O."], "members": [{"member": "Al(CH3)2Cl + SiH(CH3)3 → AlH(CH3)Cl + Si(CH3)4", "ωB97M-V": 1.5, "PW6B95-D3(BJ)": 3.8, "PBE0-D3(BJ)": 2.5, "r²SCAN-D4": 3.6}, {"member": "AlH(CH3)2 + SiH(CH3)3 → AlH2(CH3) + Si(CH3)4", "ωB97M-V": -2.6, "PW6B95-D3(BJ)": -0.2, "PBE0-D3(BJ)": -1.8, "r²SCAN-D4": -0.4}, {"member": "Ga(CH3)3 + SiH(CH3)3 → GaH(CH3)2 + Si(CH3)4", "ωB97M-V": -15.4, "PW6B95-D3(BJ)": -12.7, "PBE0-D3(BJ)": -14.4, "r²SCAN-D4": -14.5}, {"member": "In(CH3)3 + SiH(CH3)3 → InH(CH3)2 + Si(CH3)4", "ωB97M-V": -28.5, "PW6B95-D3(BJ)": -24.9, "PBE0-D3(BJ)": -27.7, "r²SCAN-D4": -28.3}, {"member": "Pt(CH3)2(cod) + SiH(CH3)3 → PtH(CH3)(cod) + Si(CH3)4 (cod is 1,5-cyclooctadiene, C8H12)", "note": "Its own record has doubts.", "ωB97M-V": -43.4, "PW6B95-D3(BJ)": -39.7, "PBE0-D3(BJ)": -42.2, "r²SCAN-D4": -41.1}, {"member": "Pt(MeCp)(CH3)3 + SiH(CH3)3 → PtH(MeCp)(CH3)2 + Si(CH3)4 (MeCp is methylcyclopentadienyl, C6H7)", "note": "Its own record has doubts.", "ωB97M-V": -62.3, "PW6B95-D3(BJ)": -57.0, "PBE0-D3(BJ)": -61.3, "r²SCAN-D4": -59.7}, {"member": "Ti(CH3)Cl3 + SiH(CH3)3 → TiHCl3 + Si(CH3)4", "ωB97M-V": 10.7, "PW6B95-D3(BJ)": 17.4, "PBE0-D3(BJ)": 16.4, "r²SCAN-D4": 20.2}], "agreement": {"margin": 4.0, "all methods": {"on_each_member's_sign": {"agree": 5, "disagree": 0, "too_close_to_tell": 2}, "on_each_pair's_order": {"agree": 20, "disagree": 0, "too_close_to_tell": 1}}, "PW6B95-D3(BJ) against ωB97M-V": {"on_each_member's_sign": {"agree": 5, "disagree": 0, "too_close_to_tell": 2}, "on_each_pair's_order": {"agree": 20, "disagree": 0, "too_close_to_tell": 1}, "mean_difference": 3.81, "mean_absolute_difference_as_percent_of_the_mean_size": 16.2, "mean_absolute_difference_in_changes_between_members_as_percent_of_their_mean_size": 6.0}, "PBE0-D3(BJ) against ωB97M-V": {"on_each_member's_sign": {"agree": 5, "disagree": 0, "too_close_to_tell": 2}, "on_each_pair's_order": {"agree": 21, "disagree": 0}, "mean_difference": 1.64, "mean_absolute_difference_as_percent_of_the_mean_size": 7.0, "mean_absolute_difference_in_changes_between_members_as_percent_of_their_mean_size": 4.6}, "r²SCAN-D4 against ωB97M-V": {"on_each_member's_sign": {"agree": 5, "disagree": 0, "too_close_to_tell": 2}, "on_each_pair's_order": {"agree": 20, "disagree": 0, "too_close_to_tell": 1}, "mean_difference": 2.83, "mean_absolute_difference_as_percent_of_the_mean_size": 12.0, "mean_absolute_difference_in_changes_between_members_as_percent_of_their_mean_size": 9.4}}}, {"quantity": "the enthalpy of the fastest path's highest saddle over the free reactants at 298 K, in kJ/mol", "methods_and_checks": ["Single points in def2-TZVPD in PySCF, on ωB97X-D3(BJ) structures (or in a few cases ωB97X-V's) that the learned potential OrbMol-v2 proposed, with harmonic thermal terms. Each is one reaction of free molecules in the gas, which was listed by rule, and the pair may react faster in another way. Against measurements on small molecules, ωB97M-V missed three of our five marks. Its reaction enthalpies are off by 7 kJ/mol on average (8%) in 27 cases with no transition metal, which passed, and by 20 (24%) in 14 with one, which missed. Its 16 rates of abstraction are off threefold on average, which passed. Its 12 other rates are off twentyfold, and their changes between like cases by 106%, which missed. The worst are its only two of transition metals: Ti(NMe2)4 with NH3 is ten million times too slow, for no known reason, and Fe(CO)4 with H2, which changes spin, 20,000 times too fast. Its 20 activation energies are off by 7 kJ/mol (42%), which missed. In that order CCSD(T), which lacks that Ti case, is off by 6%, 16%, elevenfold, eightfold and 21%. Four more cases have no calculated rate. Nearly all the rates are of silanes and germanes, and none is of Mo, W, Ru, Rh or Ir, nor of an exchange between centres, a silylation, an addition to an oxo or a transfer of O."], "members": [{"member": "Al(CH3)2Cl + SiH(CH3)3 → AlH(CH3)Cl + Si(CH3)4", "ωB97M-V": 93.1, "PW6B95-D3(BJ)": 85.6, "PBE0-D3(BJ)": 80.8, "r²SCAN-D4": 81.0}, {"member": "AlH(CH3)2 + SiH(CH3)3 → AlH2(CH3) + Si(CH3)4", "ωB97M-V": 89.7, "PW6B95-D3(BJ)": 82.2, "PBE0-D3(BJ)": 77.4, "r²SCAN-D4": 76.7}, {"member": "Ga(CH3)3 + SiH(CH3)3 → GaH(CH3)2 + Si(CH3)4", "ωB97M-V": 114.6, "PW6B95-D3(BJ)": 111.4, "PBE0-D3(BJ)": 104.7, "r²SCAN-D4": 101.7}, {"member": "In(CH3)3 + SiH(CH3)3 → InH(CH3)2 + Si(CH3)4", "ωB97M-V": 128.8, "PW6B95-D3(BJ)": 125.9, "PBE0-D3(BJ)": 121.2, "r²SCAN-D4": 119.9}, {"member": "Pt(CH3)2(cod) + SiH(CH3)3 → PtH(CH3)(cod) + Si(CH3)4 (cod is 1,5-cyclooctadiene, C8H12)", "note": "Its own record has doubts.", "ωB97M-V": 74.1, "PW6B95-D3(BJ)": 76.1, "PBE0-D3(BJ)": 78.9, "r²SCAN-D4": 86.7}, {"member": "Ti(CH3)Cl3 + SiH(CH3)3 → TiHCl3 + Si(CH3)4", "ωB97M-V": 120.3, "PW6B95-D3(BJ)": 106.1, "PBE0-D3(BJ)": 103.5, "r²SCAN-D4": 109.6}], "agreement": {"margin": 4.0, "all methods": {"on_each_member's_sign": {"agree": 6, "disagree": 0}, "on_each_pair's_order": {"agree": 11, "disagree": 3, "too_close_to_tell": 1}}, "PW6B95-D3(BJ) against ωB97M-V": {"on_each_member's_sign": {"agree": 6, "disagree": 0}, "on_each_pair's_order": {"agree": 13, "disagree": 1, "too_close_to_tell": 1}, "mean_difference": -5.55, "mean_absolute_difference_as_percent_of_the_mean_size": 6.0, "mean_absolute_difference_in_changes_between_members_as_percent_of_their_mean_size": 25.6}, "PBE0-D3(BJ) against ωB97M-V": {"on_each_member's_sign": {"agree": 6, "disagree": 0}, "on_each_pair's_order": {"agree": 11, "disagree": 0, "too_close_to_tell": 4}, "mean_difference": -9.02, "mean_absolute_difference_as_percent_of_the_mean_size": 10.3, "mean_absolute_difference_in_changes_between_members_as_percent_of_their_mean_size": 32.2}, "r²SCAN-D4 against ωB97M-V": {"on_each_member's_sign": {"agree": 6, "disagree": 0}, "on_each_pair's_order": {"agree": 12, "disagree": 2, "too_close_to_tell": 1}, "mean_difference": -7.5, "mean_absolute_difference_as_percent_of_the_mean_size": 11.3, "mean_absolute_difference_in_changes_between_members_as_percent_of_their_mean_size": 36.6}}}]}